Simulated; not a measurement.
{"property": "how strain changes a point defect's energies", "host": "4H-SiC", "formula": "SiC", "defect": "S on a site of C paired with Ti on a site of Si", "symbol": "S_C–Ti_Si", "method": "Plane-wave PAW DFT, in a supercell of 400 sites with one k-point at Γ, Gaussian smearing of 0.01 eV and no symmetry, at 0 K and without vibrations, dispersion or spin–orbit coupling. Each charge starts from its own lowest site, structure and spin, which a search of many sites, rebonded shapes and random moves had found in r²SCAN and HSE06, without strain and with an older build. HSE06 relaxed the atoms to 0.005 eV/Å without strain, and to 0.01 at each strain of the series. DD-r²SCAN and r²SCAN each moved the atoms again, without strain. Each method has its own lattice and elastic constants, and its cutoff's middle is 390 eV in HSE06, 450 eV in DD-r²SCAN and 450 eV in r²SCAN. DD-r²SCAN is a dielectric-dependent global hybrid on r²SCAN, whose 15.1% of exact exchange is the inverse of r²SCAN's optical permittivity. G₀W₀ gives only the slope of the host's gap, on r²SCAN's orbitals and lattice and among 6×6×2 k-points. Each relaxed cell was searched for lower electronic states, with an open shell's net spin held. A strained one starts from the unstrained structure and magnetic order, so another form may come lower under strain. Dipoles come from the stress less the perfect supercell's, averaged over the defect's own symmetry. Charged formation energies have Kumagai and Oba's correction, with r²SCAN's static permittivity and its slope in the strain. Their dipoles take the band edge's own slope, in place of the program's estimated offset.", "known_error": "Against measurements, and as a share of their mean size, HSE06 missed the volumes of 12 dopants in Si, Ge, GaAs and diamond by 20% on average, the pressure shifts of 16 levels in Si, Ge, GaAs and InP by 19%, and the traceless dipoles of 6 defects in Si and diamond by 26%, with every clear sign right. Most of those levels' shifts are largely the band's own. No other host was checked, and so no oxide or nitride.", "definitions": "Strain and stress are positive in tension. The conventional cell's a lies along x and its b in the plane of x and y, and tensors are listed as xx, yy, zz, yz, xz and xy. The elastic dipole is minus the formation energy's slope in the strain, with the atoms' chemical potentials fixed. The relaxation volume is that energy's slope in the pressure, where 1 Å³ is 6.24 meV/GPa. It's the crystal's change of volume at a fixed number of sites. An atom's listed neighbours are only its nearest, and may leave out bonds that are over about a tenth longer. A charged defect's values depend on where its electrons go, and have the Fermi level tied to the valence band's top unless they name the conduction band. Where a strain splits either edge, dipoles and slopes take its mean, while the series takes the highest valence state and the lowest conduction one. Under biaxial strain the crystal is a film on the named plane with a free face, and under uniaxial stress a bar along the named direction with free sides, both by linear elasticity. Slopes are for the printed orientation under each equivalent plane or direction. The series takes at each sign the one that lowers the energy most, as if the defect could turn. Each charge is oriented and turned by itself, so the difference of two charges' printed slopes needn't be a level's. The values hold only for the printed form and its copies under the host's symmetry. Any form on an unlike site or along an unlike bond (basal instead of along c, or the reverse) wasn't strained, though it can lie close in energy and have slopes of the other sign.", "notes": [], "host_crystal": {"space_group": "P6_3mc", "a_b_c_Å": {"HSE06": [3.073, 3.073, 10.056], "DD-r²SCAN": [3.069, 3.069, 10.048], "r²SCAN": [3.078, 3.078, 10.077]}, "volume_per_atom_Å3": {"HSE06": 10.28, "DD-r²SCAN": 10.25, "r²SCAN": 10.33}, "bulk_modulus_GPa": {"HSE06": 233, "DD-r²SCAN": 235, "r²SCAN": 227}, "elastic_constants_in_HSE06_GPa": {"C11": 528, "C12": 115, "C13": 58, "C33": 577, "C44": 171, "C66": 207}, "band_gap_eV": {"HSE06": 3.15, "DD-r²SCAN": 3.51, "r²SCAN": 2.61}, "gap_under_pressure_meV_per_GPa": {"HSE06": 2.4, "DD-r²SCAN": 3.0, "r²SCAN": 2.2, "G₀W₀": 4.4}, "dipole_to_add_per_unit_charge_for_the_conduction_band_in_HSE06_eV": [-2.6, -2.6, 6.7, 0.0, 0.0, 0.0]}, "states": [{"charge": 2, "net_spin_μB": 0, "structure_in_HSE06": {"point_group_within_0.1_Å": "3m", "in_words": "One Ti has 3 C at 1.96 Å, 1 C at 2.23 Å, 1 S at 2.47 Å and 3 Si at 2.61 Å, and lies 0.77 Å from a site of Si, which in the perfect crystal has 4 neighbours at a mean 1.88 Å. One S has 3 Si at 2.19 Å and 1 Ti at 2.47 Å, and lies 0.18 Å from a site of C, which in the perfect crystal has 4 neighbours at a mean 1.88 Å.", "nearest_atoms_Å": ["Ti 0.00 0.00 -1.23", "S 0.00 0.00 1.23", "C 0.00 -1.96 -1.14", "C 1.70 0.98 -1.14", "C -1.70 0.98 -1.14", "Si -1.74 -1.00 2.11", "Si 0.00 2.01 2.11", "Si 1.74 -1.00 2.11", "C 0.00 0.00 -3.46", "Si 0.00 -1.90 -3.02", "Si 1.65 0.95 -3.02", "Si -1.65 0.95 -3.02"]}, "Bader_charges_and_volumes_in_HSE06": "Ti +1.81 e and 8.0 Å³; S -1.52 e and 20.2 Å³; the perfect host's C -2.87 e and 16.3 Å³; the perfect host's Si +2.87 e and 4.3 Å³", "elastic_dipole_eV": {"HSE06": [27.8, 27.8, 1.8, 0.0, 0.0, 0.0], "DD-r²SCAN": [28.5, 28.5, 1.9, 0.0, 0.0, 0.0], "r²SCAN": [28.4, 28.4, 1.8, 0.0, 0.0, 0.0]}, "relaxation_volume_Å3": {"HSE06": 13.1, "DD-r²SCAN": 13.3, "r²SCAN": 13.7}, "relaxation_volume_with_the_Fermi_level_at_the_conduction_band_Å3": {"HSE06": 13.9, "DD-r²SCAN": 14.3, "r²SCAN": 14.4}, "slopes_of_the_formation_energy": {"meV_per_%_of_biaxial_strain": {"(0 0 1)": {"HSE06": -553, "DD-r²SCAN": -567, "r²SCAN": -564}}, "meV_per_%_of_strain_under_uniaxial_stress": {"[1 0 0], [1 1 0], [0 1 0]": {"HSE06": -219, "DD-r²SCAN": -226, "r²SCAN": -226}}}}, {"charge": 1, "net_spin_μB": 1, "structure_in_HSE06": {"point_group_within_0.04_Å": "m", "in_words": "One Ti has 3 C at 1.97 to 2.04 Å, 1 S at 2.38 Å, 1 C at 2.39 Å and 3 Si at 2.64 to 2.69 Å, and lies 0.65 Å from a site of Si, which in the perfect crystal has 4 neighbours at a mean 1.88 Å. One S has 3 Si at 2.17 to 2.19 Å and 1 Ti at 2.38 Å, and lies 0.15 Å from a site of C, which in the perfect crystal has 4 neighbours at a mean 1.88 Å. The largest moments, in μB, are 0.69 on Ti.", "nearest_atoms_Å": ["Ti -0.02 0.01 -1.19", "S 0.02 -0.01 1.19", "C -1.73 0.99 -1.23", "C 1.77 0.97 -1.24", "C 0.04 -2.02 -1.24", "Si -1.71 -1.03 2.03", "Si 0.03 1.99 2.03", "Si 1.77 -1.02 2.03", "C 0.03 -0.03 -3.58", "Si -1.60 0.92 -3.10", "Si 1.66 0.92 -3.08", "Si 0.03 -1.90 -3.08"]}, "Bader_charges_and_volumes_in_HSE06": "Ti +1.65 e and 8.7 Å³; S -1.56 e and 20.1 Å³", "elastic_dipole_eV": {"HSE06": [28.3, 27.4, 7.9, 0.2, -0.4, -0.8], "DD-r²SCAN": [29.0, 28.1, 8.0, 0.2, -0.4, -0.8], "r²SCAN": [28.5, 26.7, 7.6, 0.6, 0.0, 0.0]}, "relaxation_volume_Å3": {"HSE06": 14.5, "DD-r²SCAN": 14.7, "r²SCAN": 14.7}, "relaxation_volume_with_the_Fermi_level_at_the_conduction_band_Å3": {"HSE06": 14.9, "DD-r²SCAN": 15.2, "r²SCAN": 15.1}, "slopes_of_the_formation_energy": {"meV_per_%_of_biaxial_strain": {"(0 0 1)": {"HSE06": -541, "DD-r²SCAN": -557, "r²SCAN": -539}}, "meV_per_%_of_strain_under_uniaxial_stress": {"[1 0 0], [0 1 0]": {"HSE06": -220, "DD-r²SCAN": -228, "r²SCAN": -218}, "[1 1 0]": {"HSE06": -203, "DD-r²SCAN": -211, "r²SCAN": -210}}}}, {"charge": 0, "net_spin_μB": 2, "structure_in_HSE06": {"point_group_within_0.04_Å": "3m", "in_words": "One Ti has 3 C at 2.06 Å, 1 S at 2.31 Å, 1 C at 2.48 Å and 3 Si at 2.70 Å, and lies 0.57 Å from a site of Si, which in the perfect crystal has 4 neighbours at a mean 1.88 Å. One S has 3 Si at 2.16 Å and 1 Ti at 2.31 Å, and lies 0.15 Å from a site of C, which in the perfect crystal has 4 neighbours at a mean 1.88 Å. The largest moments, in μB, are 1.14 on Ti and 0.13 on S.", "nearest_atoms_Å": ["Ti 0.00 0.00 -1.15", "S 0.00 0.00 1.15", "C 0.00 -2.05 -1.29", "C 1.78 1.02 -1.29", "C -1.78 1.02 -1.29", "Si -1.72 -0.99 2.00", "Si 0.00 1.99 2.00", "Si 1.72 -0.99 2.00", "C 0.00 0.00 -3.64", "Si 0.00 -1.86 -3.11", "Si 1.61 0.93 -3.11", "Si -1.61 0.93 -3.11"]}, "Bader_charges_and_volumes_in_HSE06": "Ti +1.49 e and 9.2 Å³; S -1.66 e and 20.1 Å³", "elastic_dipole_eV": {"HSE06": [26.3, 26.3, 14.5, 0.0, 0.0, 0.0], "DD-r²SCAN": [27.2, 27.2, 14.7, 0.0, 0.0, 0.0], "r²SCAN": [25.8, 25.8, 14.3, 0.0, 0.0, 0.0]}, "relaxation_volume_Å3": {"HSE06": 15.4, "DD-r²SCAN": 15.7, "r²SCAN": 15.5}, "slopes_of_the_formation_energy": {"meV_per_%_of_biaxial_strain": {"(0 0 1)": {"HSE06": -497, "DD-r²SCAN": -517, "r²SCAN": -492}}, "meV_per_%_of_strain_under_uniaxial_stress": {"[1 0 0], [1 1 0], [0 1 0]": {"HSE06": -196, "DD-r²SCAN": -206, "r²SCAN": -197}}}}], "levels": [{"transition": "(+2/+1)", "above_the_valence_band_eV": {"HSE06": 1.91, "DD-r²SCAN": 2.04, "r²SCAN": 1.62}, "growth_of_its_distance_from_the_valence_band_meV_per_GPa": {"HSE06": 9, "DD-r²SCAN": 9, "r²SCAN": 6}, "growth_of_its_distance_from_the_conduction_band_meV_per_GPa": {"HSE06": -6, "DD-r²SCAN": -6, "r²SCAN": -4}}, {"transition": "(+1/0)", "above_the_valence_band_eV": {"HSE06": 2.72, "DD-r²SCAN": 2.86, "r²SCAN": 2.27}, "growth_of_its_distance_from_the_valence_band_meV_per_GPa": {"HSE06": 5, "DD-r²SCAN": 6, "r²SCAN": 5}, "growth_of_its_distance_from_the_conduction_band_meV_per_GPa": {"HSE06": -3, "DD-r²SCAN": -3, "r²SCAN": -2}}], "agreement_of_the_methods": "Each of the defect's volumes and slopes has 3 methods. Of the 15 that aren't close to zero, they agree on every sign, and their range is a median 4% of the largest size. They agree on the order of the charges' volumes.", "series_in_HSE06": {"hydrostatic_pressure": {"volume_change_%": [-1.5, 0.0, 1.5], "pressure_GPa": [3.6, 0.0, -3.38], "band_gap_eV": [3.154, 3.146, 3.137], "charge_+2": {"change_in_formation_energy_meV": [290, 0, -282], "the_same_at_the_conduction_band_meV": [306, 0, -300], "mean_distance_from_Ti_to_its_3_nearest_C_Å": [1.953, 1.961, 1.97], "mean_distance_from_S_to_its_3_nearest_Si_Å": [2.179, 2.189, 2.199]}, "charge_+1": {"change_in_formation_energy_meV": [320, 0, -313], "the_same_at_the_conduction_band_meV": [328, 0, -322], "mean_distance_from_Ti_to_its_3_nearest_C_Å": [2.003, 2.012, 2.022], "mean_distance_from_S_to_its_3_nearest_Si_Å": [2.167, 2.177, 2.187]}, "charge_0": {"change_in_formation_energy_meV": [338, 0, -332], "mean_distance_from_Ti_to_its_3_nearest_C_Å": [2.045, 2.055, 2.067], "mean_distance_from_S_to_its_3_nearest_Si_Å": [2.153, 2.162, 2.172]}, "(+2/+1)_above_the_valence_band_eV": [1.945, 1.914, 1.884], "(+1/0)_above_the_valence_band_eV": [2.743, 2.725, 2.706]}, "biaxial_strain_on_(0 0 1)": {"strain_%": [-2.0, -1.0, 0.0, 1.0, 2.0], "stress_GPa": [-13.71, -6.58, 0.0, 6.06, 11.62], "volume_change_per_unit_strain": 1.8, "band_gap_eV": [2.986, 3.073, 3.146, 3.145, 3.042], "rise_of_the_valence_top_beyond_its_mean_slope_meV": [14, 3, 0, 62, 158], "charge_+2": {"change_in_formation_energy_meV": [1161, 567, 0, -422, -762], "the_same_at_the_conduction_band_meV": [842, 421, 0, -423, -970], "mean_distance_from_Ti_to_its_3_nearest_C_Å": [1.929, 1.945, 1.961, 1.978, 1.995], "mean_distance_from_S_to_its_3_nearest_Si_Å": [2.159, 2.174, 2.189, 2.205, 2.222]}, "charge_+1": {"change_in_formation_energy_meV": [1114, 549, 0, -474, -905], "the_same_at_the_conduction_band_meV": [954, 476, 0, -475, -1009], "mean_distance_from_Ti_to_its_3_nearest_C_Å": [1.976, 1.994, 2.012, 2.031, 2.05], "mean_distance_from_S_to_its_3_nearest_Si_Å": [2.147, 2.162, 2.177, 2.193, 2.209]}, "charge_0": {"change_in_formation_energy_meV": [988, 496, 0, -497, -992], "mean_distance_from_Ti_to_its_3_nearest_C_Å": [2.013, 2.034, 2.055, 2.077, 2.099], "mean_distance_from_S_to_its_3_nearest_Si_Å": [2.13, 2.146, 2.162, 2.179, 2.196]}, "(+2/+1)_above_the_valence_band_eV": [1.867, 1.897, 1.914, 1.861, 1.771], "(+1/0)_above_the_valence_band_eV": [2.599, 2.671, 2.725, 2.702, 2.637]}, "uniaxial_stress_along_[1 0 0]_unless_another_is_named": {"strain_%": [-1.0, 0.0, 1.0], "stress_GPa": [-5.12, 0.0, 4.87], "volume_change_per_unit_strain": 0.71, "band_gap_eV": [3.04, 3.146, 3.068], "rise_of_the_valence_top_beyond_its_mean_slope_meV": [55, 0, 50], "charge_+2": {"change_in_formation_energy_meV": [325, 0, -123], "the_same_at_the_conduction_band_meV": [113, 0, -279], "mean_distance_from_Ti_to_its_3_nearest_C_Å": [1.955, 1.961, 1.968], "mean_distance_from_S_to_its_3_nearest_Si_Å": [2.183, 2.189, 2.195]}, "charge_+1": {"direction": ["[1 1 0]", null, "[1 0 0]"], "change_in_formation_energy_meV": [253, 0, -179], "the_same_at_the_conduction_band_meV": [147, 0, -257], "mean_distance_from_Ti_to_its_3_nearest_C_Å": [2.005, 2.012, 2.02], "mean_distance_from_S_to_its_3_nearest_Si_Å": [2.171, 2.177, 2.183]}, "charge_0": {"change_in_formation_energy_meV": [190, 0, -202], "mean_distance_from_Ti_to_its_3_nearest_C_Å": [2.047, 2.055, 2.064], "mean_distance_from_S_to_its_3_nearest_Si_Å": [2.156, 2.162, 2.169]}, "(+2/+1)_above_the_valence_band_eV": [1.842, 1.914, 1.858], "(+1/0)_above_the_valence_band_eV": [2.662, 2.725, 2.702]}}, "run_times": ["HSE06 relaxation and search for lower states of the perfect supercell, in the DFT code (400 atoms): 36 s on one H200.", "HSE06 relaxation and search for lower states, in the DFT code, 3 runs (400 atoms): 42 to 54 s each on one H100.", "HSE06 relaxations and searches for lower states under strain of the perfect supercell, in the DFT code, 3 runs (400 atoms): 63 to 113 s each on one H200.", "HSE06 relaxations and searches for lower states under strain, in the DFT code, 3 runs (400 atoms): 276 to 396 s each on one H100.", "HSE06 relaxations and searches for lower states under strain of the perfect supercell, in the DFT code (400 atoms): 61 s on one H100.", "DD-r²SCAN relaxation and search for lower states of the perfect supercell, in the DFT code (400 atoms): 45 s on one H100.", "DD-r²SCAN relaxation and search for lower states, in the DFT code, 3 runs (400 atoms): 52 to 71 s each on one H100.", "r²SCAN relaxation and search for lower states of the perfect supercell, in the DFT code (400 atoms): 122 s on 16 vCPUs (AMD EPYC).", "r²SCAN relaxation and search for lower states, in the DFT code, 3 runs (400 atoms): 255 to 1,022 s each on 16 vCPUs (AMD EPYC 9755)."]}